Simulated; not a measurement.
{"material": "C2/m TaAs₂(100) on P-3m1 SnSe₂(0001)", "family": "metals on semiconductors and insulators", "design": {"substrate": "SnSe2", "film": "TaAs2", "fit": 1}, "method": "One abrupt interface between two stoichiometric slabs in vacuum, at 0 K, with the film strained to the substrate. Indices are on the axes of each space group's standard setting. Each crystal was relaxed beforehand in r²SCAN+rVV10 in VASP. The learned potential PET-MAD ranked its faces and endings, and with D3 chose the arrangement, and but for magnetic metals and some other magnets set the film's thinning and inner displacements and each slab's far face, which DFT holds as they are. r²SCAN+rVV10 in our DFT code (PAW, 480 eV, dipole correction) relaxed up to 6 Å on each side of the interface, and the same atoms of each slab alone, for up to three pairs of endings. The values are those of the pair with the highest work of separation less the cost of its two cuts, which is the potential's less what the bare slabs gain in DFT. Band edges are those of the unstrained bulk crystals in HSE06, plus any spin–orbit shift from r²SCAN in VASP, lined up by the atoms' potentials in each slab's middle, and followed to the interface along any field there.", "check_against_measurements": {"summary": "The barriers were compared with published measurements on 249 pairs, whatever face was measured and with a pair's two barriers related by its measured gap, and were 0.45 eV off for electrons and 0.53 for holes (root mean square), with the largest misses on wide gaps. Their differences between two substrates under one metal beat predicting none, though for electrons only narrowly without the gaps of over 5 eV, but those between two metals on one substrate didn't: they were 0.44 eV off against 0.38, though 70% of those measured at 0.2 eV or more had the right sign. The works were compared with those of 62 pairs, mostly from liquid drops on ceramics or glass and then raised by 28% (the median by which the solid metals' calculated surface energies exceed their liquids' measured surface tensions), and were 0.76 J/m² too high on average, most of all on nitrides, SiC and diamond, and their differences were worse than predicting none (1.04 against 0.54 J/m²). The dipole is unchecked. Where two metals' barriers were calculated to differ by 0.65 eV or more, the measured difference was typically a third of that, so a ranking of metals is the calculation's, and may not hold in real contacts. The 25 electron barriers that were calculated at 0.6 eV or less, with 1.5 eV or more for holes, were 0.5 eV too low on average. About a fifth of the library was added after this comparison: most of its magnets, ordered alloys and semimetals, every crystal of over 24 atoms, and those with Pr, Nd or a noble gas. Eleven electron barriers with those metals, seven of them Cr's, were then 0.77 eV off, or 0.43 without Cr on BN, which was 2.2 eV too low. Three more were stopped unfinished.", "properties": {"electron barrier": {"bar": "missed, with an error in a change of substrate of 0.63 eV, against a bar of 0.40 and 1.31 for predicting no change", "least_change_taken_as_resolved": "0.65 eV"}, "hole barrier": {"bar": "missed, with an error in a change of substrate of 0.80 eV, against a bar of 0.40 and 1.71 for predicting no change", "least_change_taken_as_resolved": "0.8 eV"}}, "failed": {"a barrier's change between two metals on one substrate": "an error of 0.44 eV, against a bar of 0.40 and 0.38 for predicting no change", "work of separation": "an error in a change of 1.04 J/m², against a bar of 0.45 and 0.54 for predicting no change"}}, "known_limit": "Against measurements of liquid metals on crystals with a gap, this method's works of separation did worse than predicting no change. They are those of ideal, clean faces, and can be many times the measured ones, above all on diamond, SiC and nitrides.", "warnings": ["Nothing tests how far the two crystals would react in time, or whether this interface could be grown. Other faces, endings or oxygen contents can give very different values."], "caution": "Some of these results are doubtful; see the notes after them.", "substrate": {"formula": "SnSe2", "space_group": "P-3m1", "lattice_lengths_A": [3.835, 3.835, 6.22], "face": "(0001)", "cells_in_the_ending": 1, "outer_planes_before_relaxing": "Se, Sn at 1.6 Å", "on_the_relaxed_bare_face": "each element's outermost atom lies at a depth of 0.0 Å for Se and 1.6 Å for Sn", "hse06_gap_eV": 1.27, "r2scan_rvv10_gap_without_spin_orbit_coupling_eV": 0.89, "spin_orbit_coupling_included": true, "bare_ionisation_energy_eV": 6.45, "bare_electron_affinity_eV": 5.18}, "film": {"formula": "TaAs2", "space_group": "C2/m", "lattice_lengths_A": [9.348, 3.406, 7.78], "face": "(100)", "cells_in_the_ending": 1, "outer_planes_before_relaxing": "As, TaAs at 0.4 Å, TaAs at 2.1 Å, As at 2.5 Å", "on_the_relaxed_bare_face": "each element's outermost atom lies at a depth of 0.0 Å for As and 0.7 Å for Ta", "note": "The lattice lengths are the unstrained crystal's, and the bare levels the strained film's.", "bare_work_function_eV": 4.99}, "fit": "2 cells of TaAs₂(100) on 4 of SnSe₂(0001), with [010] along [1-100], in 50.9 Å² and 84 atoms; the film is strained by −1.4% and −2.5% in the plane and +1.4% along its normal", "values": {"electron_barrier_eV": 0.13, "hole_barrier_eV": 1.14, "work_of_separation_J_per_m2": 0.94, "shortest_distance_across_A": 2.5, "interface_dipole_eV": -0.33}, "standard_errors": {"electron_barrier_eV": 0.2, "hole_barrier_eV": 0.2, "interface_dipole_eV": 0.2}, "definitions": {"electron_barrier_eV": "The substrate's conduction edge less the Fermi level.", "hole_barrier_eV": "The Fermi level less the substrate's valence edge.", "work_of_separation_J_per_m2": "The energy to part the interface into two relaxed slabs, with the film still strained.", "shortest_distance_across_A": "The shortest distance between an atom of the substrate and one of the film.", "interface_dipole_eV": "How far joining raises the film's levels against the substrate's, from where a common vacuum level puts them.", "standard_errors": "Rough allowances for tied endings, a field in a slab, charge in r²SCAN's bands or a semimetal's gap on the k-mesh. They aren't statistical, and leave out the method's own error."}, "search": ["the learned potential PET-MAD, with D3's dispersion, relaxed 32 placings, and has a work of separation of 1.04 J/m² for this one", "SnSe₂ ends, before relaxing and in one cell of its face, in Se, Sn at 1.6 Å", "TaAs₂ ends, before relaxing and in one cell of its face, in As, TaAs at 0.4 Å, TaAs at 2.1 Å, As at 2.5 Å"], "other_endings": [], "bonding": "shortest distance across 2.50 Å (As–Se, the film's atom first); contacts within 1.17 times their covalent radii and 0.7 Å of both atoms' shortest: As–Se 3.9 per nm² at 2.50–2.78 Å, Ta–Se 7.9 per nm² at 2.59–2.64 Å", "structure": {"cell_A": [[0.0, 6.642, 0.0], [-7.669, 0.0, 0.0], [0.0, 0.0, 48.0]], "symbols": "Se Sn Se Se Sn Se Se Sn Se Se Sn Se Se Sn Se Se Sn Se Se Sn Se Se Sn Se Se Sn Se Se Sn Se Se Sn Se Se Sn Se Se Sn Se Se Sn Se Se Sn Se Se Sn Se As As Ta Ta As As As As Ta Ta As As As As Ta Ta As As As As Ta Ta As As As As Ta Ta As As As As Ta Ta As As", "substrate_atoms": 48, "positions_from_the_learned_potential_A": [[-1.91, 1.11, 6.69], [-3.83, 0.0, 8.26], [-3.83, 2.22, 9.84], [-1.92, 1.11, 12.87], [-3.83, 0.0, 14.44], [-3.83, 2.21, 16.02], [-1.92, 1.11, 19.09], [-3.83, 0.0, 20.66], [-3.83, 2.21, 22.24], [-1.82, 1.16, 25.32], [-3.86, 0.07, 26.5], [-4.11, 1.84, 28.7], [-3.83, 4.43, 6.69], [-5.74, 3.32, 8.26], [-5.75, 5.54, 9.84], [-3.83, 4.43, 12.87], [-5.75, 3.32, 14.44], [-5.75, 5.53, 16.02], [-3.83, 4.43, 19.09], [-5.75, 3.32, 20.66], [-5.75, 5.53, 22.24], [-3.94, 4.42, 25.11], [-5.8, 3.21, 26.69], [-5.07, 5.25, 28.41], [-5.74, 1.11, 6.69], [-7.66, 0.0, 8.26], [-7.66, 2.22, 9.84], [-5.75, 1.11, 12.87], [0.0, 0.0, 14.44], [0.0, 2.21, 16.02], [-5.75, 1.11, 19.09], [0.0, 0.0, 20.66], [0.0, 2.21, 22.24], [-5.72, 1.08, 24.98], [-7.46, 6.59, 26.77], [-0.37, 2.35, 28.93], [-7.66, 4.43, 6.69], [-1.91, 3.32, 8.26], [-1.91, 5.54, 9.84], [0.0, 4.43, 12.87], [-1.92, 3.32, 14.44], [-1.92, 5.53, 16.02], [0.0, 4.43, 19.09], [-1.92, 3.32, 20.66], [-1.92, 5.53, 22.24], [-0.05, 4.4, 25.26], [-2.08, 3.42, 26.86], [-1.07, 5.69, 29.11], [-1.46, 0.73, 41.31], [-4.64, 5.71, 41.0], [-7.28, 5.71, 40.66], [-3.39, 4.05, 39.33], [-6.02, 0.73, 39.11], [-1.35, 5.71, 38.72], [-3.88, 5.71, 37.24], [-6.86, 0.73, 36.81], [-1.83, 0.73, 36.67], [-5.65, 5.71, 35.18], [-0.62, 5.71, 35.0], [-3.59, 0.72, 34.67], [-6.13, 0.73, 33.08], [-1.43, 5.71, 32.62], [-4.04, 5.72, 32.59], [-0.19, 4.03, 30.91], [-2.94, 0.79, 30.89], [-5.87, 5.74, 30.68], [-1.46, 4.05, 41.31], [-4.64, 2.39, 41.0], [-7.28, 2.39, 40.66], [-3.39, 0.73, 39.33], [-6.02, 4.05, 39.11], [-1.35, 2.39, 38.72], [-3.88, 2.39, 37.24], [-6.86, 4.05, 36.81], [-1.83, 4.05, 36.67], [-5.65, 2.39, 35.18], [-0.6, 2.4, 35.01], [-3.6, 4.07, 34.69], [-6.11, 4.05, 33.07], [-1.39, 2.4, 32.64], [-4.02, 2.39, 32.69], [-0.23, 0.75, 30.93], [-2.87, 4.04, 31.01], [-5.83, 2.37, 30.81]], "relaxed_positions_A": [[-1.91, 1.11, 6.69], [-3.83, 0.0, 8.26], [-3.83, 2.22, 9.84], [-1.92, 1.11, 12.87], [-3.83, 0.0, 14.44], [-3.83, 2.21, 16.02], [-1.92, 1.11, 19.09], [-3.83, 0.0, 20.66], [-3.83, 2.21, 22.24], [-1.73, 1.17, 25.33], [-3.79, 0.14, 26.54], [-4.03, 1.99, 28.73], [-3.83, 4.43, 6.69], [-5.74, 3.32, 8.26], [-5.75, 5.54, 9.84], [-3.83, 4.43, 12.87], [-5.75, 3.32, 14.44], [-5.75, 5.53, 16.02], [-3.83, 4.43, 19.09], [-5.75, 3.32, 20.66], [-5.75, 5.53, 22.24], [-3.82, 4.48, 25.1], [-5.63, 3.28, 26.71], [-5.09, 5.39, 28.44], [-5.74, 1.11, 6.69], [-7.66, 0.0, 8.26], [-7.66, 2.22, 9.84], [-5.75, 1.11, 12.87], [0.0, 0.0, 14.44], [0.0, 2.21, 16.02], [-5.75, 1.11, 19.09], [0.0, 0.0, 20.66], [0.0, 2.21, 22.24], [-5.7, 1.11, 25.06], [-7.39, 6.65, 26.96], [-0.41, 2.28, 29.03], [-7.66, 4.43, 6.69], [-1.91, 3.32, 8.26], [-1.91, 5.54, 9.84], [0.0, 4.43, 12.87], [-1.92, 3.32, 14.44], [-1.92, 5.53, 16.02], [0.0, 4.43, 19.09], [-1.92, 3.32, 20.66], [-1.92, 5.53, 22.24], [0.06, 4.47, 25.39], [-2.01, 3.41, 26.85], [-1.12, 5.65, 29.2], [-1.5, 0.67, 41.42], [-4.68, 5.65, 41.12], [-7.33, 5.65, 40.78], [-3.44, 3.99, 39.44], [-6.06, 0.67, 39.23], [-1.4, 5.65, 38.83], [-3.92, 5.65, 37.36], [-6.9, 0.67, 36.92], [-1.87, 0.67, 36.79], [-5.71, 5.65, 35.27], [-0.68, 5.65, 35.1], [-3.66, 0.66, 34.8], [-6.16, 0.68, 33.18], [-1.49, 5.66, 32.72], [-4.1, 5.66, 32.7], [-0.24, 3.98, 31.0], [-3.0, 0.73, 30.99], [-5.91, 5.71, 30.78], [-1.5, 3.99, 41.42], [-4.68, 2.33, 41.12], [-7.33, 2.33, 40.78], [-3.44, 0.67, 39.44], [-6.06, 3.99, 39.23], [-1.4, 2.33, 38.83], [-3.92, 2.33, 37.36], [-6.9, 3.99, 36.92], [-1.87, 3.99, 36.79], [-5.71, 2.33, 35.28], [-0.67, 2.34, 35.11], [-3.66, 4.01, 34.8], [-6.15, 3.99, 33.16], [-1.45, 2.34, 32.74], [-4.08, 2.33, 32.79], [-0.28, 0.68, 31.06], [-2.96, 3.94, 31.08], [-5.9, 2.33, 30.88]], "largest_force_eV_per_A": 0.04}, "notes_on_the_results": {"warnings": ["The Fermi level has reached r²SCAN's own conduction band, whose carriers hold it back, so the barriers are less sure. The edges are read just behind the relaxed atoms.", "TaAs₂ has few states at its Fermi level, which its faces, strain or doping can therefore move, and it's calculated without spin–orbit coupling."]}, "run_times": ["structure search with the learned potential PET-MAD and D3 (84 atoms): 168 s on 16 vCPUs (AMD EPYC).", "r²SCAN+rVV10 potentials and edges of a bulk crystal in our DFT code (3 atoms): 5 s on 16 vCPUs (Intel Xeon).", "HSE06 band edges of a bulk crystal in our DFT code (3 atoms): 6 s on 16 vCPUs (AMD EPYC).", "r²SCAN+rVV10 relaxation of a slab in our DFT code, 3 runs (36 to 84 atoms): 35 to 518 s each on 16 vCPUs (AMD EPYC, Intel Xeon).", "r²SCAN+rVV10 single point of a slab in our DFT code (84 atoms): 654 s on 60 vCPUs (Intel Xeon).", "r²SCAN+rVV10 single point of a slab in our DFT code, 2 runs (36 to 48 atoms): 104 to 203 s each on 16 vCPUs (Intel Xeon)."]}